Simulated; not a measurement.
{"reaction": "Al(CH3CH(CH3)O)(CH3)2 + cyclo[NHSiH2NHSiH2] → Al(cyclo[NSiH2NHSiH2])(CH3CH(CH3)O)(CH3) + CH4", "site": "cyclo[NHSiH2NHSiH2] stands for a silazane ring of two Si. The surface is silicon nitride.", "what": "Exchange. It breaks Al–C and H–N, and makes Al–N and H–C.", "abbreviations": {"CH3CH(CH3)O": "isopropoxide"}, "about": "In area-selective deposition, unwanted growth often starts at a few sites or flaws of the surface that should stay bare. This is one first reaction at such a site, of a precursor, a fragment of one, an inhibitor, a co-reactant or a by-product. The second reactant is a small molecule that stands for one site of a surface, and its other groups only cap the bonds that would go on into the solid. It's free in the gas, so it lacks the solid's stiffness, crowding and neighbouring sites, and a cap that bends round and binds can set a value or a trend. Each molecule is taken as a monomer, though some dimerise, as many of Al's do. The entropies and rates are those of two free molecules, so they don't give a chance of sticking to a surface. The reaction was listed by rule, so the same pair may react faster in another way, and its molecules may never have been made. A complex may be held by a cap, and needn't be the lowest. Formulas show which atoms were joined at the start, and no multiple bonds.", "method": {"program": "PySCF 2.15.1, in Gaussian basis sets with density fitting. Elements beyond Kr have scalar-relativistic core potentials, and lighter ones no relativity.", "search": "The learned potential OrbMol-v2 searched each molecule's shapes, conformers and spins. It sought the path from random guesses with the bonds half made, and by drawing the free molecules together, and followed each saddle down on both sides. Isomers of one complex are taken to interconvert freely.", "structures": "The lowest few forms of each molecule and the lowest path's saddles were relaxed in ωB97X-D3(BJ), in def2-TZVP with def2-SVP on C and H. So were that path's intermediates, and the reactants' complex and the deepest one where the potential binds them by over 34 kJ/mol, in one whole spin. That functional also gave the harmonic vibrations (by finite differences), the dipoles, the Mayer bond orders and the Hirshfeld charges, whose free atoms are spherical, spin-restricted Hartree–Fock ones.", "energies": "Single points on those structures in def2-TZVPD, with no counterpoise correction. ωB97M-V is the main method, and each molecule has the spin that is lowest in it. Open shells are unrestricted, and so is a singlet saddle, pair's complex or molecule with a partly filled d shell, where ωB97X-D3(BJ) finds that lower. Those states were tested for stability only in that functional, from which the others start. The d⁰ molecules of Cr, Ru and Os were tested too, unless a doubt says otherwise, but are taken as open shells only where all four functionals prefer that by 8 kJ/mol or more, since exact exchange favours it. Other singlet molecules are restricted and untested. r²SCAN has no exact exchange, and usually puts barriers too low. Spin–orbit coupling is left out, but for the levels of free O, OH and halogen atoms, which are from separate first-order PBE0 runs in our DFT code.", "thermal_terms": "Ideal gases at 1 bar, of rigid rotors with unscaled harmonic vibrations, each in one conformer. The entropy of modes under about 100 cm⁻¹ is damped by Grimme's formula. All the methods share these terms."}, "known_errors": ["Against measurements on small molecules, ωB97M-V missed three of our five marks. Its reaction enthalpies are off by 7 kJ/mol on average (8%) in 27 cases with no transition metal, which passed, and by 20 (24%) in 14 with one, which missed. Its 16 rates of abstraction are off threefold on average, which passed. Its 12 other rates are off twentyfold, and their changes between like cases by 106%, which missed. The worst are its only two of transition metals: Ti(NMe2)4 with NH3 is ten million times too slow, for no known reason, and Fe(CO)4 with H2, which changes spin, 20,000 times too fast. Its 20 activation energies are off by 7 kJ/mol (42%), which missed. In that order CCSD(T), which lacks that Ti case, is off by 6%, 16%, elevenfold, eightfold and 21%. Four more cases have no calculated rate. Nearly all the rates are of silanes and germanes, and none is of Mo, W, Ru, Rh or Ir, nor of an exchange between centres, a silylation, an addition to an oxo or a transfer of O.", "In 47 random cases with a rate, most of them small, a separate search from other random starts gave one over ten times higher in 1 (2%), by 300,000 times, and over ten times lower in 2.", "DFT refines only the potential's lowest saddle for a stage, unless that fails. ", "No site's model was checked against a measurement on a surface. So a small difference between two sites may be chance."], "molecules": {"Al(CH3CH(CH3)O)(CH3)2": {"spin": "singlet", "reacting_bonds": ["Al–C 1.95 Å, order 1.08"], "charges_e": ["Al +0.61"], "dipole_D": 0.99, "symmetry_number": 1}, "cyclo[NHSiH2NHSiH2]": {"spin": "singlet", "reacting_bonds": ["H–N 1.00 Å, order 0.96"], "dipole_D": 0.0, "symmetry_number": 4}, "Al(cyclo[NSiH2NHSiH2])(CH3CH(CH3)O)(CH3)": {"spin": "singlet", "reacting_bonds": ["Al–N 1.78 Å, order 1.10"], "charges_e": ["Al +0.64"], "dipole_D": 1.17, "symmetry_number": 1}, "CH4": {"spin": "singlet", "reacting_bonds": ["H–C 1.10 Å, order 1.00"], "dipole_D": 0.0, "symmetry_number": 12}}, "reaction_enthalpy_at_298_K_kJ_mol": {"ωB97M-V": -118.1, "PW6B95-D3(BJ)": -122.3, "PBE0-D3(BJ)": -117.3, "r²SCAN-D4": -121.9, "range": "5.0 kJ/mol, 4% of their mean size", "signs": "agree"}, "of_which_zero_point_kJ_mol": 1.7, "reaction_entropy_at_298_K_J_mol_K": -44.0, "ωB97M-V_reaction_free_energy_at_1_bar_kJ_mol": {"100 °C": -101.1, "200 °C": -95.8, "300 °C": -90.3, "400 °C": -84.6}, "paths": [{"whole_spin": "singlet", "tries": 312, "path": "None was found, which doesn't show that the reaction is slow.", "lowest_complexes_found": [{"what": "the reactants' complex", "enthalpy_over_the_free_reactants_at_298_K_kJ_mol": {"ωB97M-V": -93.7, "PW6B95-D3(BJ)": -94.1, "PBE0-D3(BJ)": -94.4, "r²SCAN-D4": -93.6, "range": "0.8 kJ/mol, 1% of their mean size", "signs": "agree"}, "entropy_at_298_K_J_mol_K": -197.3, "parting": ["Al–C 1.97 Å, order 1.09", "H–N 1.01 Å, order 0.90"], "forming": ["Al–N 2.02 Å, order 0.51", "H–C 3.33 Å, order 0.00"], "charge_on_the_first_reactants_atoms_e": -0.25}]}], "doubts": ["Some of these results are doubtful; see the notes after them."], "notes_on_the_results": {"doubts": ["cyclo[NHSiH2NHSiH2] has an imaginary mode, of 164i cm⁻¹, which is counted as real. A lower structure may lie near."]}, "run_times": ["search over shapes, conformers and spins, with the learned potential OrbMol-v2, 3 runs (5 to 20 atoms): 9 to 70 s each on 4 vCPUs (AMD EPYC, Intel Xeon).", "ωB97X-D3(BJ) relaxations and vibrations, and single points in four functionals, in PySCF, 2 runs (10 to 20 atoms): 187 to 726 s each on 8 vCPUs (AMD EPYC).", "search over shapes, conformers and spins, with the learned potential OrbMol-v2 (25 atoms): 133 s on 16 vCPUs (AMD EPYC).", "ωB97X-D3(BJ) relaxations and vibrations, and single points in four functionals, in PySCF (25 atoms): 1,538 s on 16 vCPUs (AMD EPYC).", "ωB97X-D3(BJ) relaxations and vibrations, and single points in four functionals, in PySCF (5 atoms): 15 s on 4 vCPUs (AMD EPYC).", "search for a reaction's path, with the learned potential OrbMol-v2, 2 runs (30 atoms): 1,612 to 3,467 s each on 16 vCPUs (AMD EPYC).", "ωB97X-D3(BJ) relaxation of a complex, its vibrations, and single points in four functionals, in PySCF (30 atoms): 3,194 s on 16 vCPUs (AMD EPYC)."]}